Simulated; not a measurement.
{"reaction": "TiHCl3 + SiH4 → TiH2Cl2 + SiH3Cl", "what": "Exchange of ligands in the gas: Cl on Ti changes places with H on the Si of SiH4.", "about": "One reaction of two uncharged molecules in the gas. The first is a precursor for atomic layer or chemical vapour deposition, a fragment of one or the product of its earlier exchanges, and the other a co-reactant, etchant, by-product or radical that it may meet. Such reactions run where doses overlap, and are only analogues of those on a surface. The reaction was listed by rule, so the same pair may react faster in another way, and its molecules may never have been made. Each is taken as a monomer, though some, such as BH3 and many of Al's, dimerise. Formulas show which atoms are joined, and no multiple bonds.", "method": {"program": "PySCF 2.15.1, in Gaussian basis sets with density fitting. Elements beyond Kr have scalar-relativistic core potentials, and lighter ones no relativity.", "search": "The learned potential OrbMol-v2 searched each molecule's shapes, conformers and spins. It sought the path from random guesses with the bonds half made, and by drawing the free molecules together, and followed each saddle down on both sides. Isomers of one complex are taken to interconvert freely.", "structures": "The lowest few forms of each molecule and the lowest path's saddles were relaxed in ωB97X-D3(BJ), in def2-TZVP with def2-SVP on C and H. So were that path's intermediates, and the reactants' complex and the deepest one where the potential binds them by over 34 kJ/mol, in one whole spin. That functional also gave the harmonic vibrations (by finite differences), the dipoles, the Mayer bond orders and the Hirshfeld charges, whose free atoms are spherical, spin-restricted Hartree–Fock ones.", "energies": "Single points on those structures in def2-TZVPD, with no counterpoise correction. ωB97M-V is the main method, and each molecule has the spin that is lowest in it. Open shells are unrestricted, and so is a singlet saddle, pair's complex or molecule with a partly filled d shell, where ωB97X-D3(BJ) finds that lower. Those states were tested for stability only in that functional, from which the others start. The d⁰ molecules of Cr, Ru and Os were tested too, unless a doubt says otherwise, but are taken as open shells only where all four functionals prefer that by 8 kJ/mol or more, since exact exchange favours it. Other singlet molecules are restricted and untested. r²SCAN has no exact exchange, and usually puts barriers too low. Spin–orbit coupling is left out, but for the levels of free O, OH and halogen atoms, which are from separate first-order PBE0 runs in our DFT code.", "CCSD(T)": "On restricted Hartree–Fock orbitals with a frozen core, in def2-TZVPP, plus MP2's change on going to def2-QZVPP. It isn't extrapolated to a complete basis. Transition metals' outer s and p shells, and the d shells of Ga to Br and In to I, are correlated in these valence bases with no counterpoise correction, which overbinds their saddles and complexes (by up to 26 kJ/mol, or 39%, in a few tests in MP2).", "thermal_terms": "Ideal gases at 1 bar, of rigid rotors with unscaled harmonic vibrations, each in one conformer. The entropy of modes under about 100 cm⁻¹ is damped by Grimme's formula. All the methods share these terms.", "rates": "Transition-state theory from the free reactants over each saddle, with Eckart's tunnelling. That is in series with their meeting, as hard spheres 5 Å across, and with the products' parting, by detailed balance with such a meeting (or for a single product, with its falling apart at kT/h). They're forward rates, in the limit of high pressure, with any complex in a steady state. An error of 10 kJ/mol changes one eightfold at 300 °C. The shared entropies' error can be tenfold too, and isn't in the spread."}, "known_errors": ["Against measurements on small molecules, ωB97M-V missed three of our five marks. Its reaction enthalpies are off by 7 kJ/mol on average (8%) in 27 cases with no transition metal, which passed, and by 20 (24%) in 14 with one, which missed. Its 16 rates of abstraction are off threefold on average, which passed. Its 12 other rates are off twentyfold, and their changes between like cases by 106%, which missed. The worst are its only two of transition metals: Ti(NMe2)4 with NH3 is ten million times too slow, for no known reason, and Fe(CO)4 with H2, which changes spin, 20,000 times too fast. Its 20 activation energies are off by 7 kJ/mol (42%), which missed. In that order CCSD(T), which lacks that Ti case, is off by 6%, 16%, elevenfold, eightfold and 21%. Four more cases have no calculated rate. Nearly all the rates are of silanes and germanes, and none is of Mo, W, Ru, Rh or Ir, nor of an exchange between centres, a silylation, an addition to an oxo or a transfer of O.", "In 47 random cases with a rate, most of them small, a separate search from other random starts gave one over ten times higher in 1 (2%), by 300,000 times, and over ten times lower in 2.", "DFT refines only the potential's lowest saddle for a stage, unless that fails. "], "molecules": {"TiHCl3": {"spin": "singlet", "reacting_bonds": ["Ti–Cl 2.16 Å, order 1.17"], "dipole_D": 0.0, "symmetry_number": 3}, "SiH4": {"spin": "singlet", "reacting_bonds": ["Si–H 1.48 Å, order 0.96"], "charges_e": ["Si +0.29"], "dipole_D": 0.0, "symmetry_number": 12}, "TiH2Cl2": {"spin": "singlet", "reacting_bonds": ["Ti–H 1.67 Å, order 0.97"], "dipole_D": 0.38, "symmetry_number": 2}, "SiH3Cl": {"spin": "singlet", "reacting_bonds": ["Si–Cl 2.05 Å, order 1.13"], "charges_e": ["Si +0.34"], "dipole_D": 1.34, "symmetry_number": 3}}, "reaction_enthalpy_at_298_K_kJ_mol": {"ωB97M-V": 101.2, "PW6B95-D3(BJ)": 111.6, "PBE0-D3(BJ)": 112.0, "r²SCAN-D4": 121.5, "CCSD(T)": 117.4, "range": "20.3 kJ/mol, 18% of their mean size", "signs": "agree"}, "of_which_zero_point_kJ_mol": -2.1, "reaction_entropy_at_298_K_J_mol_K": 19.4, "ωB97M-V_reaction_free_energy_at_1_bar_kJ_mol": {"100 °C": 93.7, "200 °C": 91.4, "300 °C": 89.1, "400 °C": 86.6}, "paths": [{"whole_spin": "singlet", "tries": 192, "path": "The lowest found. A lower one may exist.", "stages": [{"saddle_between": "the reactants' complex and the products' complex, by descents in DFT", "imaginary_mode_cm-1": "243i", "enthalpy_over_the_free_reactants_at_298_K_kJ_mol": {"ωB97M-V": 95.6, "PW6B95-D3(BJ)": 83.0, "PBE0-D3(BJ)": 81.1, "r²SCAN-D4": 91.4, "CCSD(T)": 95.7, "range": "14.6 kJ/mol, 16% of their mean size", "signs": "agree"}, "of_which_zero_point_kJ_mol": 10.6, "entropy_at_298_K_J_mol_K": -150.2, "parting": ["Ti–Cl 2.42 Å, order 0.58", "Si–H 1.67 Å, order 0.48"], "forming": ["Ti–H 1.78 Å, order 0.43", "Si–Cl 2.29 Å, order 0.69"], "other_bonds_between_the_two": ["Ti–Si 2.60 Å, order 0.43", "Ti–H 2.11 Å, order 0.20"], "charge_on_the_first_reactants_atoms_e": -0.1, "structure_Å": "Ti 0.00 0.00 0.00; Cl 0.98 0.19 2.20; Cl 1.49 0.74 -1.43; Cl -1.82 1.19 0.07; H -0.62 -1.24 -0.88; Si 0.91 -1.97 1.44; H 1.30 -1.66 -0.01; H 2.21 -2.18 2.12; H 0.16 -3.23 1.68; H -0.57 -1.37 0.97"}], "lowest_complexes_found": [{"what": "the products' complex", "enthalpy_over_the_free_reactants_at_298_K_kJ_mol": {"ωB97M-V": 65.2, "PW6B95-D3(BJ)": 74.3, "PBE0-D3(BJ)": 71.5, "r²SCAN-D4": 88.6, "range": "23.4 kJ/mol, 31% of their mean size", "signs": "agree"}, "entropy_at_298_K_J_mol_K": -123.1, "parting": ["Ti–Cl 2.54 Å, order 0.40", "Si–H 2.54 Å, order 0.06"], "forming": ["Ti–H 1.67 Å, order 0.84", "Si–Cl 2.11 Å, order 0.91"], "charge_on_the_first_reactants_atoms_e": -0.11}]}], "rates": {"°C": [100, 200, 300, 400], "log10_rate_constant_cm3_per_molecule_and_s": {"ωB97M-V": [-27.7, -24.7, -22.7, -21.3], "PW6B95-D3(BJ)": [-25.9, -23.3, -21.6, -20.3], "PBE0-D3(BJ)": [-25.7, -23.1, -21.4, -20.2], "r²SCAN-D4": [-27.1, -24.2, -22.3, -21.0], "CCSD(T)": [-27.7, -24.7, -22.7, -21.3], "range": [2.0, 1.6, 1.3, 1.1]}, "ωB97M-V_log10_chance_per_collision": [-18.3, -15.4, -13.4, -12.1], "ωB97M-V_limited_at_300_°C_by": "a saddle", "ωB97M-V_tunnelling_factor_at_the_highest_saddle": [1.0, 1.0, 1.0, 1.0]}, "run_times": ["search over shapes, conformers and spins, with the learned potential OrbMol-v2, 4 runs (5 atoms): 12 to 32 s each on 4 vCPUs (AMD EPYC, Intel Xeon).", "ωB97X-D3(BJ) relaxations and vibrations, and single points in four functionals, in PySCF (5 atoms): 83 s on 8 vCPUs (AMD EPYC).", "ωB97X-D3(BJ) relaxations and vibrations, and single points in four functionals, in PySCF, 3 runs (5 atoms): 24 to 83 s each on 4 vCPUs (AMD EPYC, Intel Xeon).", "search for a reaction's path, with the learned potential OrbMol-v2, 2 runs (10 atoms): 189 to 360 s each on 16 vCPUs (AMD EPYC).", "ωB97X-D3(BJ) saddle search and vibrations, and single points in four functionals, in PySCF (10 atoms): 1,168 s on 8 vCPUs (Intel Xeon).", "ωB97X-D3(BJ) relaxation of a complex, its vibrations, and single points in four functionals, in PySCF (10 atoms): 521 s on 8 vCPUs (Intel Xeon).", "CCSD(T) in a triple-zeta basis, and MP2 in that and a quadruple-zeta one, in PySCF (10 atoms): 985 s on 16 vCPUs (AMD EPYC).", "CCSD(T) in a triple-zeta basis, and MP2 in that and a quadruple-zeta one, in PySCF (5 atoms): 206 s on 8 vCPUs (Intel Xeon).", "CCSD(T) in a triple-zeta basis, and MP2 in that and a quadruple-zeta one, in PySCF, 3 runs (5 atoms): 24 to 156 s each on 4 vCPUs (AMD EPYC)."]}